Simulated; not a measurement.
{"material": "R-3m PdCoO₂(01-12) on Cmce KO(110)", "family": "metals on semiconductors and insulators", "design": {"substrate": "KO", "film": "PdCoO2", "fit": 1}, "method": "One abrupt interface between two stoichiometric slabs in vacuum, at 0 K, with the film strained to the substrate. Indices are on the axes of each space group's standard setting. Each crystal was relaxed beforehand in r²SCAN+rVV10 in VASP. The learned potential PET-MAD ranked its faces and endings, and with D3 chose the arrangement, and but for magnetic metals and some other magnets set the film's thinning and inner displacements and each slab's far face, which DFT holds as they are. r²SCAN+rVV10 in our DFT code (PAW, 480 eV, dipole correction) relaxed up to 6 Å on each side of the interface, and the same atoms of each slab alone, for up to three pairs of endings. The values are those of the pair with the highest work of separation less the cost of its two cuts, which is the potential's less what the bare slabs gain in DFT. Band edges are those of the unstrained bulk crystals in HSE06, plus any spin–orbit shift from r²SCAN in VASP, lined up by the atoms' potentials in each slab's middle, and followed to the interface along any field there.", "check_against_measurements": {"summary": "The barriers were compared with published measurements on 249 pairs, whatever face was measured and with a pair's two barriers related by its measured gap, and were 0.45 eV off for electrons and 0.53 for holes (root mean square), with the largest misses on wide gaps. Their differences between two substrates under one metal beat predicting none, though for electrons only narrowly without the gaps of over 5 eV, but those between two metals on one substrate didn't: they were 0.44 eV off against 0.38, though 70% of those measured at 0.2 eV or more had the right sign. The works were compared with those of 62 pairs, mostly from liquid drops on ceramics or glass and then raised by 28% (the median by which the solid metals' calculated surface energies exceed their liquids' measured surface tensions), and were 0.76 J/m² too high on average, most of all on nitrides, SiC and diamond, and their differences were worse than predicting none (1.04 against 0.54 J/m²). The dipole is unchecked. Where two metals' barriers were calculated to differ by 0.65 eV or more, the measured difference was typically a third of that, so a ranking of metals is the calculation's, and may not hold in real contacts. The 25 electron barriers that were calculated at 0.6 eV or less, with 1.5 eV or more for holes, were 0.5 eV too low on average. About a fifth of the library was added after this comparison: most of its magnets, ordered alloys and semimetals, every crystal of over 24 atoms, and those with Pr, Nd or a noble gas. Eleven electron barriers with those metals, seven of them Cr's, were then 0.77 eV off, or 0.43 without Cr on BN, which was 2.2 eV too low. Three more were stopped unfinished.", "properties": {"electron barrier": {"bar": "missed, with an error in a change of substrate of 0.63 eV, against a bar of 0.40 and 1.31 for predicting no change", "least_change_taken_as_resolved": "0.65 eV"}, "hole barrier": {"bar": "missed, with an error in a change of substrate of 0.80 eV, against a bar of 0.40 and 1.71 for predicting no change", "least_change_taken_as_resolved": "0.8 eV"}}, "failed": {"a barrier's change between two metals on one substrate": "an error of 0.44 eV, against a bar of 0.40 and 0.38 for predicting no change", "work of separation": "an error in a change of 1.04 J/m², against a bar of 0.45 and 0.54 for predicting no change"}}, "warnings": ["Nothing tests how far the two crystals would react in time, or whether this interface could be grown. Other faces, endings or oxygen contents can give very different values."], "caution": "Some of these results are doubtful; see the notes after them.", "substrate": {"formula": "KO", "space_group": "Cmce", "lattice_lengths_A": [6.664, 6.911, 6.423], "face": "(110)", "cells_in_the_ending": 1, "outer_planes_before_relaxing": "KO, KO at 0.9 Å, KO at 2.4 Å", "on_the_relaxed_bare_face": "each element's outermost atom lies at a depth of 0.0 Å for K and 0.2 Å for O", "hse06_gap_eV": 4.24, "r2scan_rvv10_gap_without_spin_orbit_coupling_eV": 2.93, "spin_orbit_coupling_included": false, "bare_ionisation_energy_eV": 3.61, "bare_electron_affinity_eV": -0.63}, "film": {"formula": "PdCoO2", "space_group": "R-3m", "lattice_lengths_A": [2.817, 2.817, 17.74], "face": "(01-12)", "cells_in_the_ending": 1, "outer_planes_before_relaxing": "O, PdCo at 0.5 Å, O at 1.1 Å, O at 2.4 Å", "on_the_relaxed_bare_face": "each element's outermost atom lies at a depth of 0.0 Å for O, 0.4 Å for Co and 0.5 Å for Pd", "note": "The lattice lengths are the unstrained crystal's, and the bare levels the strained film's.", "bare_work_function_eV": 4.95}, "fit": "5 cells of PdCoO₂(01-12) on 3 of KO(110), with [01-1-1] along [001], in 92.5 Å² and 196 atoms; the film is strained by +4.7% and +2.2% in the plane and −2.6% along its normal", "values": {"electron_barrier_eV": 2.88, "hole_barrier_eV": 1.36, "work_of_separation_J_per_m2": 1.12, "shortest_distance_across_A": 1.94, "interface_dipole_eV": 2.71}, "standard_errors": {}, "definitions": {"electron_barrier_eV": "The substrate's conduction edge less the Fermi level.", "hole_barrier_eV": "The Fermi level less the substrate's valence edge.", "work_of_separation_J_per_m2": "The energy to part the interface into two relaxed slabs, with the film still strained.", "shortest_distance_across_A": "The shortest distance between an atom of the substrate and one of the film.", "interface_dipole_eV": "How far joining raises the film's levels against the substrate's, from where a common vacuum level puts them."}, "search": ["the learned potential PET-MAD, with D3's dispersion, relaxed 32 placings, and has a work of separation of 1.16 J/m² for this one", "KO ends, before relaxing and in one cell of its face, in KO, KO at 0.9 Å, KO at 2.4 Å", "PdCoO₂ ends, before relaxing and in one cell of its face, in O, PdCo at 0.5 Å, O at 1.1 Å, O at 2.4 Å"], "other_endings": [], "bonding": "shortest distance across 1.94 Å (Co–O, the film's atom first); contacts within 1.17 times their covalent radii and 0.7 Å of both atoms' shortest: Co–O 3.2 per nm² at 1.94–2.04 Å, O–K 8.6 per nm² at 2.52–3.01 Å, Pd–K 4.3 per nm² at 2.87–3.13 Å, Co–K 3.2 per nm² at 2.94–3.21 Å", "structure": {"cell_A": [[0.0, 6.424, 0.0], [-14.401, 0.0, 0.0], [0.0, 0.0, 43.2]], "symbols": "K O O K K O O K K O O K K O O K K O O K K O O K K O O K K O O K K O O K K O O K K O O K K O O K K O O K K O O K K O O K K O O K K O O K K O O K K O O K K O O K K O O K K O O K K O O K K O O K O Co Pd O O Co Pd O O Co Pd O O Co Pd O O Co Pd O O Co Pd O O Co Pd O O Co Pd O O Co Pd O O Co Pd O O Co Pd O O Co Pd O O Co Pd O O Co Pd O O Co Pd O O Co Pd O O Co Pd O O Co Pd O O Co Pd O O Co Pd O O Co Pd O O Co Pd O O Co Pd O O Co Pd O O Co Pd O", "substrate_atoms": 96, "positions_from_the_learned_potential_A": [[-5.9, 5.01, 6.98], [-8.29, 5.95, 7.14], [-7.38, 0.43, 7.93], [-4.89, 1.61, 7.83], [-8.17, 4.82, 9.45], [-5.75, 3.65, 9.33], [-4.89, 2.76, 10.21], [-7.26, 1.62, 10.27], [-5.69, 4.82, 11.79], [-8.08, 5.98, 11.8], [-7.2, 0.44, 12.65], [-9.59, 1.61, 12.66], [-8.0, 4.82, 14.18], [-5.59, 3.66, 14.19], [-9.51, 2.77, 15.05], [-7.1, 1.61, 15.06], [-5.51, 4.82, 16.58], [-7.9, 5.98, 16.59], [-7.02, 0.44, 17.44], [-9.41, 1.61, 17.45], [-7.83, 4.82, 18.98], [-5.42, 3.66, 18.99], [-9.34, 2.77, 19.83], [-6.92, 1.61, 19.85], [-5.37, 4.81, 21.43], [-7.75, 6.0, 21.43], [-6.91, 0.5, 22.27], [-9.3, 1.58, 22.21], [-7.73, 5.03, 24.01], [-5.13, 3.65, 23.71], [-9.6, 2.93, 24.77], [-6.88, 1.89, 24.49], [-1.1, 5.01, 6.98], [-3.49, 5.95, 7.14], [-2.58, 0.43, 7.93], [-0.09, 1.61, 7.83], [-3.37, 4.82, 9.45], [-0.95, 3.65, 9.33], [-0.09, 2.76, 10.21], [-2.46, 1.62, 10.27], [-0.89, 4.82, 11.79], [-3.28, 5.98, 11.8], [-2.4, 0.44, 12.65], [-4.79, 1.61, 12.66], [-3.2, 4.82, 14.18], [-0.79, 3.66, 14.19], [-4.71, 2.77, 15.05], [-2.3, 1.61, 15.06], [-0.71, 4.82, 16.58], [-3.1, 5.98, 16.59], [-2.22, 0.44, 17.44], [-4.61, 1.61, 17.45], [-3.03, 4.82, 18.98], [-0.62, 3.66, 18.99], [-4.55, 2.77, 19.85], [-2.14, 1.61, 19.84], [-0.53, 4.79, 21.4], [-2.9, 6.0, 21.4], [-2.04, 0.48, 22.24], [-4.44, 1.55, 22.3], [-2.76, 4.87, 23.85], [-0.25, 3.59, 23.79], [-4.45, 2.85, 24.73], [-1.8, 1.69, 24.56], [-10.7, 5.01, 6.98], [-13.09, 5.95, 7.14], [-12.18, 0.43, 7.93], [-9.69, 1.61, 7.83], [-12.97, 4.82, 9.45], [-10.55, 3.65, 9.33], [-9.69, 2.76, 10.21], [-12.06, 1.62, 10.27], [-10.49, 4.82, 11.79], [-12.88, 5.98, 11.8], [-12.0, 0.44, 12.65], [-14.39, 1.61, 12.66], [-12.8, 4.82, 14.18], [-10.39, 3.66, 14.19], [-14.31, 2.77, 15.05], [-11.9, 1.61, 15.06], [-10.31, 4.82, 16.58], [-12.7, 5.98, 16.59], [-11.82, 0.44, 17.44], [-14.21, 1.61, 17.45], [-12.63, 4.82, 18.98], [-10.22, 3.66, 18.99], [-14.15, 2.76, 19.84], [-11.73, 1.62, 19.78], [-10.17, 4.81, 21.38], [-12.56, 5.99, 21.3], [-11.67, 0.46, 22.1], [-14.0, 1.6, 22.18], [-12.49, 5.02, 23.86], [-10.1, 3.68, 23.63], [-13.72, 2.85, 24.64], [-11.6, 1.63, 24.39], [-0.28, 5.45, 36.22], [-13.24, 0.12, 35.77], [-0.27, 3.5, 35.74], [-0.27, 1.41, 35.44], [-13.24, 6.26, 33.97], [-0.28, 1.04, 33.55], [-13.24, 4.24, 33.51], [-13.24, 2.23, 33.09], [-0.27, 0.62, 31.71], [-13.24, 1.8, 31.25], [-0.28, 5.01, 31.25], [-0.27, 3.0, 30.8], [-13.24, 1.39, 29.41], [-0.27, 2.59, 28.96], [-13.23, 5.77, 29.0], [-13.22, 3.77, 28.46], [-0.31, 2.22, 27.09], [-13.31, 3.45, 26.58], [-0.26, 0.15, 26.81], [-0.33, 4.66, 26.34], [-3.16, 5.45, 36.22], [-1.71, 0.12, 35.77], [-3.15, 3.5, 35.74], [-3.15, 1.41, 35.44], [-1.72, 6.26, 33.97], [-3.16, 1.04, 33.55], [-1.72, 4.24, 33.51], [-1.72, 2.23, 33.09], [-3.15, 0.62, 31.71], [-1.72, 1.8, 31.25], [-3.16, 5.01, 31.25], [-3.16, 3.0, 30.8], [-1.72, 1.4, 29.43], [-3.17, 2.6, 28.96], [-1.72, 5.81, 29.04], [-1.72, 3.79, 28.61], [-3.16, 2.23, 27.07], [-1.72, 3.57, 26.82], [-3.18, 0.16, 26.82], [-3.14, 4.65, 26.34], [-6.04, 5.45, 36.22], [-4.6, 0.12, 35.77], [-6.03, 3.5, 35.74], [-6.03, 1.41, 35.44], [-4.6, 6.26, 33.97], [-6.04, 1.04, 33.55], [-4.6, 4.24, 33.51], [-4.6, 2.23, 33.09], [-6.03, 0.62, 31.71], [-4.6, 1.8, 31.25], [-6.04, 5.01, 31.25], [-6.03, 3.0, 30.8], [-4.6, 1.4, 29.42], [-6.02, 2.6, 28.96], [-4.6, 5.78, 29.02], [-4.6, 3.79, 28.48], [-6.04, 2.22, 27.07], [-4.6, 3.45, 26.59], [-6.03, 0.13, 26.8], [-6.08, 4.62, 26.28], [-8.92, 5.45, 36.22], [-7.48, 0.12, 35.77], [-8.91, 3.5, 35.74], [-8.91, 1.41, 35.44], [-7.48, 6.26, 33.97], [-8.92, 1.04, 33.55], [-7.48, 4.24, 33.51], [-7.48, 2.23, 33.09], [-8.91, 0.62, 31.71], [-7.48, 1.8, 31.25], [-8.92, 5.01, 31.25], [-8.92, 3.0, 30.81], [-7.47, 1.41, 29.43], [-8.93, 2.6, 28.97], [-7.47, 5.81, 29.05], [-7.46, 3.8, 28.62], [-8.88, 2.24, 27.12], [-7.47, 3.56, 26.84], [-8.9, 0.2, 26.82], [-8.85, 4.7, 26.39], [-11.8, 5.45, 36.22], [-10.36, 0.12, 35.77], [-11.79, 3.5, 35.74], [-11.79, 1.41, 35.44], [-10.36, 6.26, 33.97], [-11.8, 1.04, 33.55], [-10.36, 4.24, 33.51], [-10.36, 2.23, 33.09], [-11.8, 0.62, 31.71], [-10.36, 1.8, 31.25], [-11.8, 5.01, 31.25], [-11.8, 3.0, 30.77], [-10.35, 1.4, 29.41], [-11.8, 2.59, 28.9], [-10.36, 5.78, 29.01], [-10.37, 3.78, 28.47], [-11.78, 2.18, 27.0], [-10.27, 3.46, 26.59], [-11.79, 0.07, 26.81], [-11.78, 4.57, 26.23]], "relaxed_positions_A": [[-5.9, 5.01, 6.98], [-8.29, 5.95, 7.14], [-7.38, 0.43, 7.93], [-4.89, 1.61, 7.83], [-8.17, 4.82, 9.45], [-5.75, 3.65, 9.33], [-4.89, 2.76, 10.21], [-7.26, 1.62, 10.27], [-5.69, 4.82, 11.79], [-8.08, 5.98, 11.8], [-7.2, 0.44, 12.65], [-9.59, 1.61, 12.66], [-8.0, 4.82, 14.18], [-5.59, 3.66, 14.19], [-9.51, 2.77, 15.05], [-7.1, 1.61, 15.06], [-5.51, 4.82, 16.58], [-7.9, 5.98, 16.59], [-7.02, 0.44, 17.44], [-9.41, 1.61, 17.45], [-7.83, 4.82, 18.98], [-5.42, 3.66, 18.99], [-9.33, 2.77, 19.82], [-6.92, 1.61, 19.85], [-5.36, 4.8, 21.44], [-7.73, 5.99, 21.42], [-6.89, 0.49, 22.26], [-9.28, 1.56, 22.19], [-7.7, 5.01, 23.97], [-5.11, 3.65, 23.71], [-9.62, 2.92, 24.82], [-6.87, 1.89, 24.48], [-1.1, 5.01, 6.98], [-3.49, 5.95, 7.14], [-2.58, 0.43, 7.93], [-0.09, 1.61, 7.83], [-3.37, 4.82, 9.45], [-0.95, 3.65, 9.33], [-0.09, 2.76, 10.21], [-2.46, 1.62, 10.27], [-0.89, 4.82, 11.79], [-3.28, 5.98, 11.8], [-2.4, 0.44, 12.65], [-4.79, 1.61, 12.66], [-3.2, 4.82, 14.18], [-0.79, 3.66, 14.19], [-4.71, 2.77, 15.05], [-2.3, 1.61, 15.06], [-0.71, 4.82, 16.58], [-3.1, 5.98, 16.59], [-2.22, 0.44, 17.44], [-4.61, 1.61, 17.45], [-3.03, 4.82, 18.98], [-0.62, 3.66, 18.99], [-4.55, 2.77, 19.85], [-2.14, 1.61, 19.84], [-0.52, 4.79, 21.41], [-2.89, 5.99, 21.39], [-2.03, 0.46, 22.24], [-4.43, 1.53, 22.3], [-2.76, 4.85, 23.83], [-0.25, 3.57, 23.83], [-4.46, 2.86, 24.77], [-1.82, 1.68, 24.56], [-10.7, 5.01, 6.98], [-13.09, 5.95, 7.14], [-12.18, 0.43, 7.93], [-9.69, 1.61, 7.83], [-12.97, 4.82, 9.45], [-10.55, 3.65, 9.33], [-9.69, 2.76, 10.21], [-12.06, 1.62, 10.27], [-10.49, 4.82, 11.79], [-12.88, 5.98, 11.8], [-12.0, 0.44, 12.65], [-14.39, 1.61, 12.66], [-12.8, 4.82, 14.18], [-10.39, 3.66, 14.19], [-14.31, 2.77, 15.05], [-11.9, 1.61, 15.06], [-10.31, 4.82, 16.58], [-12.7, 5.98, 16.59], [-11.82, 0.44, 17.44], [-14.21, 1.61, 17.45], [-12.63, 4.82, 18.98], [-10.22, 3.66, 18.99], [-14.15, 2.77, 19.84], [-11.73, 1.62, 19.78], [-10.15, 4.79, 21.38], [-12.55, 5.98, 21.3], [-11.65, 0.45, 22.09], [-14.0, 1.58, 22.19], [-12.47, 4.96, 23.8], [-10.06, 3.65, 23.63], [-13.69, 2.85, 24.68], [-11.6, 1.59, 24.39], [-0.28, 5.47, 36.21], [-13.24, 0.14, 35.77], [-0.28, 3.53, 35.74], [-0.28, 1.43, 35.44], [-13.24, 6.29, 33.97], [-0.28, 1.06, 33.55], [-13.24, 4.27, 33.51], [-13.24, 2.25, 33.09], [-0.28, 0.64, 31.71], [-13.24, 1.83, 31.25], [-0.28, 5.04, 31.25], [-0.27, 3.02, 30.81], [-13.24, 1.4, 29.41], [-0.27, 2.61, 28.96], [-13.24, 5.79, 29.0], [-13.23, 3.8, 28.47], [-0.32, 2.24, 27.11], [-13.31, 3.45, 26.58], [-0.28, 0.15, 26.82], [-0.33, 4.66, 26.33], [-3.16, 5.47, 36.21], [-1.72, 0.14, 35.77], [-3.16, 3.53, 35.74], [-3.16, 1.43, 35.44], [-1.72, 6.29, 33.97], [-3.16, 1.06, 33.55], [-1.72, 4.27, 33.51], [-1.72, 2.25, 33.09], [-3.16, 0.64, 31.71], [-1.72, 1.83, 31.25], [-3.16, 5.04, 31.25], [-3.16, 3.02, 30.81], [-1.72, 1.42, 29.42], [-3.17, 2.62, 28.96], [-1.72, 5.83, 29.03], [-1.72, 3.81, 28.61], [-3.16, 2.25, 27.09], [-1.72, 3.58, 26.81], [-3.19, 0.16, 26.82], [-3.13, 4.66, 26.33], [-6.04, 5.47, 36.21], [-4.6, 0.14, 35.77], [-6.04, 3.53, 35.74], [-6.04, 1.43, 35.44], [-4.6, 6.29, 33.97], [-6.04, 1.06, 33.55], [-4.6, 4.27, 33.51], [-4.6, 2.25, 33.09], [-6.04, 0.64, 31.71], [-4.6, 1.83, 31.25], [-6.04, 5.04, 31.25], [-6.03, 3.02, 30.81], [-4.6, 1.41, 29.41], [-6.03, 2.61, 28.96], [-4.6, 5.8, 29.02], [-4.61, 3.81, 28.51], [-6.04, 2.23, 27.1], [-4.6, 3.47, 26.6], [-6.03, 0.13, 26.8], [-6.09, 4.63, 26.26], [-8.92, 5.47, 36.21], [-7.48, 0.14, 35.77], [-8.92, 3.53, 35.74], [-8.92, 1.43, 35.44], [-7.48, 6.29, 33.97], [-8.92, 1.06, 33.55], [-7.48, 4.27, 33.51], [-7.48, 2.25, 33.09], [-8.92, 0.64, 31.71], [-7.48, 1.83, 31.25], [-8.92, 5.04, 31.25], [-8.93, 3.02, 30.82], [-7.48, 1.42, 29.43], [-8.93, 2.62, 28.98], [-7.47, 5.83, 29.03], [-7.47, 3.82, 28.62], [-8.88, 2.26, 27.14], [-7.48, 3.57, 26.83], [-8.89, 0.2, 26.83], [-8.85, 4.7, 26.38], [-11.8, 5.47, 36.21], [-10.36, 0.14, 35.77], [-11.8, 3.53, 35.74], [-11.8, 1.43, 35.44], [-10.36, 6.29, 33.97], [-11.8, 1.06, 33.55], [-10.36, 4.27, 33.51], [-10.36, 2.25, 33.09], [-11.8, 0.64, 31.71], [-10.36, 1.83, 31.25], [-11.8, 5.04, 31.25], [-11.8, 3.02, 30.78], [-10.36, 1.41, 29.41], [-11.8, 2.61, 28.91], [-10.36, 5.8, 29.01], [-10.38, 3.81, 28.5], [-11.79, 2.19, 27.03], [-10.27, 3.47, 26.6], [-11.8, 0.07, 26.82], [-11.79, 4.58, 26.2]], "largest_force_eV_per_A": 0.019}, "notes_on_the_results": {"known_limit": "Against measurements of liquid metals on crystals with a gap, this method's works of separation did worse than predicting no change. They are those of ideal, clean faces, and can be many times the measured ones, above all on diamond, SiC and nitrides. "}, "run_times": ["structure search with the learned potential PET-MAD and D3 (196 atoms): 343 s on 16 vCPUs (AMD EPYC).", "r²SCAN+rVV10 potentials and edges of a bulk crystal in our DFT code (8 atoms): 4 s on 16 vCPUs (AMD EPYC).", "HSE06 band edges of a bulk crystal in our DFT code (8 atoms): 7 s on 16 vCPUs (AMD EPYC).", "r²SCAN+rVV10 relaxation of a slab in our DFT code, 3 runs (96 to 196 atoms): 102 to 1,209 s each on 16 vCPUs (AMD EPYC).", "r²SCAN+rVV10 single point of a slab in our DFT code, 3 runs (96 to 196 atoms): 62 to 498 s each on 16 vCPUs (AMD EPYC)."]}